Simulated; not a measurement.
{"formula": "InNb3(PO4)6", "space_group": "R3", "property": "surface energy and band edges", "of": {"face": "(2 -1 -1 6)", "terminations": ["O (out of InNbP2O5), with O at 0.43 Å, half a plane of O at 0.73 Å, O at 0.84 Å, half a plane of O at 1.20 Å and P2O4 at 1.43 Å beneath it as cut", "half a plane of O, with half a plane of O at 0.52 Å, 2 O at 0.71 Å, O at 1.18 Å, InNbP2O4 (out of InNbP2O5) at 1.47 Å and PO at 1.82 Å beneath it as cut"]}, "method": {"name": "r²SCAN on a slab", "program": "dft"}, "notes": ["The cut isn't flat, but goes round some atoms.", "The cut breaks 4.6 Nb–O (1.94 to 2.00 Å) and 2.3 In–O (2.11 to 2.13 Å) bonds per nm², for the two new faces together.", "The slab's two sides differ, so its energy and stress are their means, and any pair of numbers is in the order of the terminations.", "The slab is bare and stoichiometric. A learned potential (PET-OMat) chose its cut and starting positions, from which r²SCAN relaxed it, with its middle held.", "The remaining notes are on the crystal's structure and ground state.", "In a wide-gap oxide of Ti, V, Nb, Ta, Mo or W, the gap in r²SCAN is typically 0 to 15% below the measured edge of absorption, by our tests."], "caution": "Some of these results are doubtful; see the notes after them.", "values": {"mean_surface_energy_J_per_m2": null, "ionisation_energy_eV": null, "electron_affinity_eV": null}, "structure": {"cell": {"a": 8.691, "c": 22.374}, "sites": [["In", "3a", 0, 0, 0.0006], ["Nb", "3a", 0, 0, 0.2186], ["Nb", "3a", 0, 0, 0.5009], ["Nb", "3a", 0, 0, 0.7171], ["P", "9b", 0.0019, 0.7181, 0.1087], ["P", "9b", 0.0557, 0.3835, 0.2763], ["O", "9b", 0.0058, 0.8136, 0.4545], ["O", "9b", 0.0174, 0.1902, 0.2689], ["O", "9b", 0.0531, 0.8432, 0.7647], ["O", "9b", 0.0616, 0.8389, 0.0558], ["O", "9b", 0.1588, 0.4811, 0.2199], ["O", "9b", 0.1594, 0.6874, 0.8322], ["O", "9b", 0.1704, 0.4431, 0.6143], ["O", "9b", 0.1803, 0.4631, 0.3307]], "relaxed_in": "r²SCAN", "starting_structure": "a guess, made by putting other elements into another crystal's structure, and relaxing or resizing it with learned potentials", "slab": {"atoms": 204, "thickness_A": 17.0, "surface_cell": {"a": 12.5, "b": 15.05, "gamma": 113.7}}}, "ground_state": {"method": "r²SCAN", "program": "dft", "energy_above_hull_meV_per_atom": 0, "magnetic_order": "none"}, "notes_on_the_results": {"notes": ["More than 3.5 Å below the face, neighbouring atoms move 0.5 Å against each other as the slab relaxes, so it may no longer be a piece of this crystal. So its figures are unreliable, and none is given as a value."], "on_the_method": {"known_error": "None applies, since it gives no value."}}, "run_times": {"this_property": ["The learned potential PET-OMat, first guess at the structure, which DFT may not use (34 atoms): 19 s on 4 vCPUs (AMD EPYC).", "The learned potential PET-OMat, screening and relaxations of candidate slabs, 6 runs: from 8 s (at most 128 atoms) to 11 min (at most 200 atoms, 5 faces) on 16 vCPUs, summing to 34 min.", "r²SCAN single point, 26 runs: from 15 s (34 atoms, 36 k-points) to 24 min (204 atoms, 20 k-points, cell with vacuum) on 16 vCPUs (Intel Xeon), summing to 2.3 h.", "r²SCAN single point, 3 runs (34 atoms, 36 k-points): 50 s each on 4 vCPUs (Intel Xeon), summing to 2.5 min.", "r²SCAN relaxation in a fixed cell, 7 runs (cell with vacuum): from 93 s (68 atoms, 4 k-points, 18 steps) to 16 min (204 atoms, 4 k-points, 21 steps) on 16 vCPUs (Intel Xeon), summing to 46 min.", "r²SCAN single point with band energies, 3 runs (cell with vacuum): from 9.3 min (170 atoms, 12 k-points, bands at 17 k-points) to 15 min (102 atoms, 49 k-points, bands at 20 k-points) on 16 vCPUs (Intel Xeon), summing to 34 min.", "r²SCAN single point with band energies (34 atoms, 16 k-points, bands at 1 k-point): 14 s on 4 vCPUs (Intel Xeon).", "HSE06 single point with band energies (34 atoms, 16 k-points, bands at 4 k-points): 99 s on 16 vCPUs (Intel Xeon).", "HSE06 single point, 2 runs (cell with vacuum): 3.5 min (102 atoms, 4 k-points) and 4.0 min (68 atoms, 9 k-points) on 16 vCPUs (Intel Xeon).", "Together these used 70 vCPU-hours.", "These runs were for 5 cuts of its faces together."]}}